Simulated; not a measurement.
{"formula": "Sn5(PO4)6", "space_group": "R-3", "property": "phonon spectrum", "method": {"name": "harmonic phonons by finite displacements in r²SCAN", "program": "Our DFT code for the forces and phonopy 4.13 for the interpolation, with our own scripts for the force constants and sums", "known_error": "In our tests of r²SCAN, 11 of 136 crystals with a measured structure had an imaginary mode, and in 7 crystals whose lowest mode was at 20i to 73i cm⁻¹, VASP's lay within 9 cm⁻¹ of it."}, "notes": ["The force constants are from frozen waves at 4 distinct wavevectors, on a superlattice that is at least 16 Å across.", "The LO–TO splitting is from Born charges and ε∞ found by perturbation theory in our DFT code with r²SCAN.", "The optical frequencies at Γ are without the shift of the longitudinal modes.", "The zone's boundary is listed only where a wave doubles the cell.", "The dispersion's lines are in the reciprocal axes of the conventional cell, and run from Γ up to the wave that doubles the primitive cell. A point with * is interpolated, which is least sure for the lowest branches, and can make a real mode imaginary. At ζ = 0 the longitudinal modes have their shift for that direction. Only the lowest and the highest modes are listed, and … stands for the rest.", "A negative frequency is an imaginary one.", "Wavevectors q are in the reciprocal axes of the conventional cell.", "The values leave out spin–orbit coupling.", "The remaining notes are on the crystal's structure and ground state.", "The gap in r²SCAN is typically 20 to 30% too narrow, by our tests."], "caution": "Some of these results are doubtful; see the notes after them.", "values": {"has_imaginary_modes": true, "most_imaginary_frequency_cm-1": -42, "most_imaginary_at": "q = (1/2, 0, 1/2)", "highest_frequency_cm-1": 1251, "optical_frequencies_at_gamma_cm-1": [-37, 48, 48, 79, 79, 108, 108, 110, 118, 123, 123, 136, 136, 148, 148, 158, 165, 165, 165, 177, 182, 182, 194, 207, 214, 214, 216, 221, 221, 229, 244, 253, 253, 268, 285, 285, 294, 297, 297, 298, 298, 320, 341, 341, 353, 363, 363, 375, 387, 387, 408, 408, 418, 425, 432, 432, 446, 451, 451, 453, 539, 539, 540, 540, 560, 560, 571, 576, 576, 586, 593, 593, 612, 629, 629, 637, 637, 660, 955, 955, 960, 960, 1019, 1019, 1021, 1021, 1025, 1029, 1042, 1044, 1081, 1081, 1084, 1084, 1098, 1098, 1100, 1100, 1114, 1178, 1207, 1214], "highest_longitudinal_frequency_at_gamma_cm-1": 1250, "frequencies_at_zone_boundary_cm-1": {"q = (1/2, 0, 1/2)": [-42, 39, 46, 56, 77, 81, 88, 93, 95, 95, 103, 114, 116, 126, 130, 136, 141, 150, 158, 162, 163, 170, 184, 185, 190, 200, 201, 209, 211, 219, 222, 223, 234, 242, 242, 252, 260, 261, 269, 306, 307, 316, 316, 320, 329, 342, 347, 354, 356, 363, 368, 393, 396, 406, 407, 412, 414, 441, 441, 446, 449, 450, 454, 539, 543, 545, 546, 556, 558, 573, 575, 579, 582, 590, 594, 624, 629, 631, 636, 641, 659, 958, 961, 975, 977, 1011, 1015, 1023, 1026, 1027, 1030, 1040, 1040, 1081, 1081, 1088, 1095, 1096, 1097, 1101, 1113, 1168, 1201, 1210, 1214], "q = (0, 1/2, 1)": [19, 36, 57, 58, 71, 72, 87, 91, 92, 100, 104, 109, 111, 119, 122, 128, 136, 143, 149, 170, 175, 177, 184, 186, 196, 202, 206, 209, 212, 213, 218, 227, 231, 244, 252, 262, 269, 274, 276, 297, 300, 309, 310, 314, 321, 347, 348, 352, 354, 358, 375, 396, 398, 401, 405, 413, 416, 441, 443, 445, 449, 451, 455, 537, 539, 545, 545, 558, 558, 574, 578, 584, 584, 588, 592, 626, 627, 630, 638, 641, 656, 956, 957, 971, 983, 1013, 1018, 1020, 1023, 1029, 1033, 1043, 1044, 1080, 1084, 1088, 1091, 1092, 1095, 1097, 1105, 1173, 1198, 1210, 1219], "q = (0, 0, 3/2)": [36, 36, 55, 68, 68, 84, 91, 91, 100, 100, 110, 111, 111, 130, 130, 136, 148, 148, 165, 166, 166, 171, 175, 187, 187, 198, 199, 212, 212, 213, 213, 216, 224, 251, 259, 259, 261, 263, 263, 306, 310, 310, 311, 318, 318, 345, 345, 346, 346, 372, 394, 394, 401, 401, 402, 418, 433, 433, 433, 450, 450, 450, 458, 540, 540, 542, 542, 560, 560, 577, 580, 580, 582, 584, 584, 634, 634, 635, 635, 643, 647, 956, 956, 962, 962, 1014, 1019, 1019, 1022, 1022, 1028, 1056, 1070, 1080, 1080, 1082, 1082, 1095, 1095, 1105, 1105, 1154, 1183, 1214, 1251]}, "dispersion_cm-1": {"(ζ, 0, 0)": {"ζ = 0": [-37, 0, 0, 0, 48, 57, 79, 79, 108, 109, 110, 118, 123, 123, 136, 136, 148, 151, 158, 165, "…", 1114, 1178, 1192, 1207, 1214], "ζ = 1/4*": [-38, 36, 42, 48, 50, 63, 81, 85, 90, 105, 113, 121, 125, 126, 130, "…", 1113, 1180, 1192, 1208, 1213], "ζ = 3/4*": [32, 38, 47, 54, 69, 73, 83, 92, 100, 107, 110, 112, 116, 123, 127, "…", 1104, 1157, 1194, 1212, 1235], "ζ = 3/2": [19, 36, 57, 58, 71, 72, 87, 91, 92, 100, 104, 109, 111, 119, 122, "…", 1105, 1173, 1198, 1210, 1219]}, "(ζ, ζ, 0)": {"ζ = 0": [-37, 0, 0, 0, 48, 57, 79, 79, 108, 109, 110, 118, 123, 123, 136, 136, 148, 151, 158, 165, "…", 1114, 1178, 1192, 1207, 1214], "ζ = 1/8*": [-38, 30, 39, 46, 49, 58, 80, 86, 90, 107, 114, 120, 125, 129, 130, "…", 1113, 1180, 1193, 1207, 1214], "ζ = 1/3*": [-13, 43, 47, 59, 68, 75, 84, 89, 94, 103, 105, 111, 115, 119, 127, "…", 1112, 1178, 1196, 1208, 1215], "ζ = 1/2": [19, 36, 57, 58, 71, 72, 87, 91, 92, 100, 104, 109, 111, 119, 122, "…", 1105, 1173, 1198, 1210, 1219]}, "(0, 0, ζ)": {"ζ = 0": [0, 0, 0, 48, 48, 76, 79, 79, 108, 108, 110, 120, 123, 123, 136, 136, 148, 148, 158, 165, 165, 169, 177, 182, 182, "…", 1100, 1100, 1114, 1206, 1214, 1250], "ζ = 3/4*": [34, 34, 52, 52, 62, 66, 80, 80, 97, 108, 108, 123, 123, 135, 135, 137, 142, 142, 161, 164, 164, 173, 179, "…", 1104, 1104, 1132, 1198, 1214, 1250], "ζ = 3/2": [36, 36, 55, 68, 68, 84, 91, 91, 100, 100, 110, 111, 111, 130, 130, 136, 148, 148, 165, 166, 166, 171, 175, "…", 1105, 1105, 1154, 1183, 1214, 1251]}}, "density_of_states": {"bin_width_cm-1": 100, "percent_of_modes": [8, 16, 14, 13, 10, 11, 6, 0, 0, 4, 14, 3, 2], "percent_imaginary": 0.4}, "mean_frequency_cm-1": null, "zero_point_energy_meV_per_atom": null, "vibrational_entropy_J_per_K_mol_atoms": null, "isochoric_heat_capacity_J_per_K_mol_atoms": null}, "structure": {"cell": {"a": 8.372, "c": 23.196}, "sites": [["Sn", "3a", 0, 0, 0], ["Sn", "6c", 0, 0, 0.1482], ["Sn", "6c", 0, 0, 0.3499], ["P", "18f", 0.0015, 0.2896, 0.7487], ["O", "18f", 0.0082, 0.8012, 0.1935], ["O", "18f", 0.0318, 0.1978, 0.0884], ["O", "18f", 0.0825, 0.225, 0.3999], ["O", "18f", 0.0874, 0.2294, 0.7008]], "relaxed_in": "r²SCAN", "starting_structure": "a guess, made by putting other elements into another crystal's structure, and relaxing or resizing it with learned potentials"}, "ground_state": {"method": "r²SCAN", "program": "our DFT code", "energy_above_hull_meV_per_atom": 0, "magnetic_order": "none"}, "notes_on_the_results": {"notes": ["There are imaginary modes at 2 of the 4 wavevectors that were calculated. The lowest calculated mode is 42i cm⁻¹ at q = (1/2, 0, 1/2). It has 77% of its kinetic energy on Sn and 21% on O. Sn moves furthest. So the crystal would distort at 0 K, unless zero-point motion prevents it. Heat can make such a structure stable, which harmonic phonons can't show.", "The sums over the modes don't count as values, since they need every mode to be real. With every imaginary mode, which is 0.4% of all, taken as a real one of the same size, the sums over the zone give a mean frequency of 491 cm⁻¹, a zero-point energy of 91.2 meV per atom, and at 298 K an entropy of 17.6 and a heat capacity of 16.3 J/(K·mol of atoms). The lowest gap in the spectrum runs from 285 to 294 cm⁻¹."]}, "run_times": {"this_property": ["Our DFT code, r²SCAN single point (35 atoms, 32 k-points): 32 s on 4 vCPUs (Intel Xeon).", "Our DFT code, r²SCAN single point, 163 runs: from 11 s (35 atoms, 32 k-points) to 2.0 min (70 atoms, 16 k-points) on 16 vCPUs, summing to 1.9 h.", "Our DFT code, r²SCAN DFPT permittivity and Born charges with their ground state (35 atoms, 25 k-points, further k-points of its own for the field's response): 50 s on 16 vCPUs (Intel Xeon).", "phonopy, phonon spectrum and thermal properties from given force constants (35 atoms): 21 s on 4 vCPUs (AMD EPYC).", "phonopy, phonon density of states from given force constants (35 atoms): 9 s on 4 vCPUs (AMD EPYC).", "phonopy, phonon dispersion from given force constants (35 atoms): 2 s on 4 vCPUs (AMD EPYC).", "Together these used 31 vCPU-hours."]}}